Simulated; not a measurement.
{"film": "amorphous In–Ga–Zn oxide (In:Ga:Zn = 4:1:1)", "defect": "an added N₂ molecule", "series": "N₂ molecules in amorphous In–Ga–Zn oxide (In:Ga:Zn = 4:1:1), from site to site", "method": "Plane-wave PAW DFT in our DFT code, at the one k-point (¼, ¼, ¼) and at the film's own fixed lattice. r²SCAN found the structures, with the middle of a smooth cutoff at 330 eV in the searches and then at 540 eV. HSE06, DD-PBE0 and HISS are single points at those structures, at 510 eV. DD-PBE0 has 1/ε∞ = 0.257 of exact exchange, by the film's calculated ε∞, and HISS is a double range-separated hybrid. An even number of electrons was relaxed without spin, and then tested for a lower magnetic state in r²SCAN, but not in the hybrids. \"HSE06, relaxed\" is no single point, but has each structure converged again in HSE06. At each charge DFT relaxed starting structures about the site. Where a first round of those gave a form of the wanted sort, with an even number of electrons, a learned potential proposed more. The lowest form of that sort was taken, which needn't be the lowest in the cell. Where hops were searched, it then settled, step by step, into any lower minimum that it reaches with its charge kept, either over less than 0.2 eV or, if that minimum is no hop away, by a way no higher than its lowest hop. The film wasn't annealed about it. Only whole, neutral N₂ was searched. The first starts lay within about 3.5 Å of the chosen O, and were followed wherever they relaxed to. No dispersion correction was added, which would lower a molecule's energy in the film. Its turning and rattling are treated as harmonic vibrations, which is crude in a wide void. A hop moves the defect by over 1.5 Å, or changes which anions are bonded to each other. It keeps its charge all the way, and in r²SCAN has a barrier back of at least 0.15 eV. Ways on which the charge leaves for a band weren't aimed at, and don't count. A hop may only cross the void that it's in, and leaving that can take several times as much, so the lowest doesn't show how mobile it is. It starts beside its cell's widest void, so the barriers to leaving that are probably higher than those between narrower places. A hop's barrier is r²SCAN's highest saddle over the start, with no zero-point energy or correction for images. Where it has several, those within 0.1 eV of that one were tested too, and some lower ones, as where its prefactor is large. Its rate adds the waiting time over any of them that lengthens the wait by a quarter or more in some method. An untested one may still be the slowest. A rate is along that one way, and counts no time in any minimum but the start. A hop's end may fall further. A single hop may be undone, so these aren't the activation energies of diffusion. Climbing-image nudged elastic bands (NEBs) ran towards the likeliest neighbouring minima. A saddle was sought at each hump, and any that converged was relaxed down both sides, until saddles, or NEBs with no hump, joined the two ends, or a few rounds had run. The lowest hops found are given, with each sort of end in turn. Rates are from harmonic transition-state theory with quantum modes and no thermal expansion, times Skodje and Truhlar's tunnelling factor for a parabolic barrier. A prefactor is one saddle's rate divided by exp(−barrier/kT), so it includes the zero-point energy, which the barrier leaves out. Every method's rate has r²SCAN's prefactor, in which any other mode within 15 cm⁻¹ of zero counts as 15. The modes are the whole cell's, at the lower cutoff. Structures and charges are r²SCAN's. A way that was still unjoined after a few rounds of NEBs was dropped, unless those put it under every joined hop, in which case more were run. In, Ga and Zn count as bonded to O, F or N within 2.65, 2.35 and 2.5 Å, and to Cl within 0.35 more. Two anions are bonded within 2.1 Å, or 2.3 with Cl. A metal's count of O leaves out an added O₂. Its bond to O is broken or made if it passes that length by 0.15 Å on both sides.", "film's_making": "The film is modelled by 7 cubic, periodic and stoichiometric cells of 174 atoms, with no surface and no hydrogen of their own. A learned potential cooled each from a melt, at 10 K/ps from 1,900 to 700 K, at no pressure. 1 more of this film's cells was dropped for beginning to crystallise. r²SCAN relaxed the cells to zero pressure, though a cube keeps a shear stress of about 1 GPa, and aged them: it put a vacancy (neutral, and +2) or a proton at each O, or a hydride beside each metal atom, relaxed, undid that and relaxed again, and kept any form that was over 0.04 eV lower with no O–O or metal–metal bond. A wider search can still find lower ones. A sputtered or ALD film isn't made so, and its structure may differ.", "known_errors": "At 14 sites of seven such defects in two compositions, r²SCAN's search was repeated with about twice the starts and paths. Two, of F and Cl in an O's place, found lower starts and hadn't ended. Of the others' 14 lowest barriers, eight stayed within 0.05 eV, and six fell, by 3 to 23%, so a lower hop is often missed. Converged again in cells four times as large, in r²SCAN at the lower cutoff, 13 barriers moved by 0.06 eV (root mean square; 4% of their mean), and one of them by about 20%. Another, which moves 26 atoms, didn't converge there. At the same structures, 94 r²SCAN barriers, none of them O₂'s, differed in VASP by 0.05 eV (root mean square; 4% of their mean), and the oxide ion's by 9%. Against the RPA at the same structures, 131 barriers of F, Cl, N₂ and the oxide ion differed by 8% in r²SCAN, 4% in HSE06, 5% in DD-PBE0 and 14% in HISS (root mean squares, over their mean of 1.3 eV). These defects' prefactors weren't tested, and nor was the harmonic approximation.", "lab_check": "We know of no measured barrier or rate that is surely this defect's, so these values are unchecked.", "cell": {"atoms": "In48 Ga12 Zn12 O102", "side_Å": 13.23, "film's_density_g/cm³": 6.37}, "site": "cell 2, site 165, an O that was chosen beside its cell's widest void", "charges": [{"charge": "0", "start": {"it_is": "an N₂ molecule", "bonds": ["N–N at 1.095 Å"], "its_anions": [{"atom": "N", "its_metals_(and_how_many_O_each_has)": "none", "Bader_charge_e": 0.01}, {"atom": "N", "its_metals_(and_how_many_O_each_has)": "none", "Bader_charge_e": -0.11}]}, "search": "12 relaxations at neighbouring places, 14 NEBs and 6 saddles, some of which may be the same", "hops": [{"hop": "N₂ moves to another place", "its_move_Å": 4.1, "saddles_on_the_way": 1, "film's_change": {"furthest_move": "N by 4.21 Å", "move_over_0.5_Å": "2 N, 2 Zn and 2 O", "bonds_broken": "3 Zn–O", "bonds_made": "2 Zn–O"}, "saddle": {"its_unstable_mode_moves_most": "N", "bonds": ["N–N at 1.097 Å"], "its_anions": [{"atom": "N", "its_metals_(and_how_many_O_each_has)": "In at 2.53 Å (6 O)", "Bader_charge_e": -0.05}, {"atom": "N", "its_metals_(and_how_many_O_each_has)": "Zn at 2.04 Å (4 O)", "Bader_charge_e": -0.1}], "atoms_within_3.5_Å_of_the_moving_N_xyz": "N 0.00 0.00 0.00; N -0.20 -0.90 -0.59; O -0.58 0.34 2.25; O 1.32 2.06 -0.45; In 1.11 1.51 1.70; Ga -0.29 2.04 -1.50; O -1.45 0.57 -2.27; O 2.31 -0.18 1.67; In 2.42 -1.61 0.16; Zn -1.75 -1.53 -1.76; O 0.81 -2.55 1.17; Zn 0.09 -1.42 2.60; O -1.68 2.46 -0.41; O 1.77 -2.33 -1.74", "imaginary_wavenumber_cm⁻¹": 119}, "end": {"it_is": "an N₂ molecule", "bonds": ["N–N at 1.099 Å"], "its_anions": [{"atom": "N", "its_metals_(and_how_many_O_each_has)": "none", "Bader_charge_e": -0.09}, {"atom": "N", "its_metals_(and_how_many_O_each_has)": "none", "Bader_charge_e": -0.06}]}, "end_over_the_start_eV": {"r²SCAN": 1.06, "HSE06": 1.17, "DD-PBE0": 1.18, "HISS": 1.32, "HSE06, relaxed": 1.18}, "barrier_eV": {"r²SCAN": 1.79, "HSE06": 1.94, "DD-PBE0": 1.96, "HISS": 2.13, "HSE06, relaxed": 1.95}, "barrier's_range_across_methods": {"eV": 0.34, "percent_of_their_mean": 18}, "zero-point_change_eV": -0.05, "rates": {"100 °C": {"prefactor_THz": 110.0, "log10_of_the_rate_per_second": {"r²SCAN": -10.1, "HSE06": -12.2, "DD-PBE0": -12.4, "HISS": -14.7, "HSE06, relaxed": -12.2}, "range_in_decades": 4.6}, "250 °C": {"prefactor_THz": 96.0, "log10_of_the_rate_per_second": {"r²SCAN": -3.3, "HSE06": -4.7, "DD-PBE0": -4.9, "HISS": -6.5, "HSE06, relaxed": -4.8}, "range_in_decades": 3.3}, "400 °C": {"prefactor_THz": 89.0, "log10_of_the_rate_per_second": {"r²SCAN": 0.6, "HSE06": -0.6, "DD-PBE0": -0.7, "HISS": -2.0, "HSE06, relaxed": -0.6}, "range_in_decades": 2.6}}}], "barriers_of_the_other_hops_that_were_found,_in_r²SCAN_at_the_lower_cutoff_eV": [2.09, 3.08]}], "note_on_the_runs": "A run of rough relaxations has up to four, with the time of all and the steps of the longest.", "run_times": ["rough r²SCAN relaxations of a search, in our DFT code, 3 runs (176 atoms): 681 to 1,430 s each on 4 vCPUs (AMD EPYC).", "rough r²SCAN bands, with their saddles and descents, in our DFT code, 14 runs (176 atoms): 227 to 5,068 s each on 4 vCPUs (AMD EPYC, Intel Xeon).", "r²SCAN saddle search and single point, in our DFT code (176 atoms): 419 s on 8 vCPUs (AMD EPYC).", "single points in HSE06, DD-PBE0, HISS, with the search for lower states, in our DFT code, 2 runs (176 atoms): 44 to 63 s each on one H100.", "HSE06 saddle search and single point, in our DFT code (176 atoms): 69 s on one H100.", "r²SCAN relaxation and single point, in our DFT code (176 atoms): 363 s on 8 vCPUs (AMD EPYC).", "HSE06 relaxation and single point, in our DFT code (176 atoms): 26 s on one H100.", "the whole cell's rough r²SCAN force constants, by finite differences, in our DFT code, 2 runs (176 atoms): 266 to 289 s each on one H100."]}